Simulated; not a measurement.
{"material": "Ia-3 Gd₂O₃(110) on F-43m BeSe(110)", "family": "junctions of semiconductors and insulators", "design": {"substrate": "BeSe", "film": "Gd2O3", "fit": 1}, "method": "One abrupt interface between two stoichiometric slabs in vacuum, at 0 K, with the film strained to the substrate. Indices are on the axes of each space group's standard setting. Each crystal was relaxed beforehand in r²SCAN+rVV10 in VASP. The learned potential PET-MAD ranked its faces and endings, and with D3 chose the arrangement, and but for magnetic metals and some other magnets set the film's thinning and inner displacements and each slab's far face, which DFT holds as they are. r²SCAN+rVV10 in our DFT code (PAW, 480 eV, dipole correction) relaxed up to 6 Å on each side of the interface, and the same atoms of each slab alone, for up to three pairs of endings. The values are those of the pair with the highest work of separation less the cost of its two cuts, which is the potential's less what the bare slabs gain in DFT. Band edges are those of the unstrained bulk crystals in HSE06, plus any spin–orbit shift from r²SCAN in VASP, lined up by the atoms' potentials in each slab's middle, and followed to the interface along any field there.", "check_against_measurements": {"summary": "The valence offsets were compared with published measurements on 103 pairs, whatever face was measured, and the conduction offsets on 40, many of them derived from measured gaps. They were 0.91 and 0.93 eV off (root mean square). Half of the valence offsets were within 0.38 eV, but 19 missed by over 1 eV, and the worst by 3.9 eV. Sorted afterwards, those with a face that is said to be made neutral by a partly filled plane, or with a warning of a field, did no better than predicting no change, and those with a gap of over 6 eV were about 1.2 eV off. The work and the dipole are unchecked. About a fifth of the library was added after this comparison: most of its magnets, ordered alloys and semimetals, every crystal of over 24 atoms, and those with Pr, Nd or a noble gas.", "properties": {"valence offset": {"bar": "missed, with a mean error in a change of 0.92 eV, against a bar of 0.35 and 1.76 for predicting no change", "least_change_taken_as_resolved": "0.95 eV"}, "conduction offset": {"bar": "missed, with a mean error in a change of 0.70 eV, against a bar of 0.35 and 1.42 for predicting no change", "least_change_taken_as_resolved": "0.95 eV"}}}, "known_limit": "Where our DFT code holds a lanthanide's 4f shell in the core, it uses pslibrary's PAW files with an added f projector. That projector was set by agreement with VASP, so a repeat in VASP isn't wholly independent. Our DFT code often warns that a k-mesh, which is shifted off Γ, lacks the crystal's symmetry. For 107 bulk crystals with that warning, the HSE06 gaps were within 0.1 eV of VASP's. Its effect on the slabs is untested.", "warnings": ["The 4f electrons of Gd are held in the core, as for a trivalent atom, by pslibrary's PAW files with an added f projector that was set by agreement with VASP.", "Only those faces of Gd₂O₃ that have small cells were tried, so it may have one of lower energy.", "Nothing tests how far the two crystals would react in time, or whether this interface could be grown. Other faces, endings or oxygen contents can give very different values."], "substrate": {"formula": "BeSe", "space_group": "F-43m", "lattice_lengths_A": [5.156, 5.156, 5.156], "face": "(110)", "cells_in_the_ending": 1, "outer_planes_before_relaxing": "BeSe, BeSe at 1.8 Å", "on_the_relaxed_bare_face": "each element's outermost atom lies at a depth of 0.0 Å for Se and 0.5 Å for Be", "hse06_gap_eV": 3.34, "r2scan_rvv10_gap_without_spin_orbit_coupling_eV": 3.06, "spin_orbit_coupling_included": true, "bare_ionisation_energy_eV": 6.39, "bare_electron_affinity_eV": 3.05}, "film": {"formula": "Gd2O3", "space_group": "Ia-3", "lattice_lengths_A": [10.717, 10.717, 10.717], "face": "(110)", "cells_in_the_ending": 1, "outer_planes_before_relaxing": "Gd₃O₃, GdO₃ at 0.4 Å, GdO₃ at 1.9 Å, Gd₃O₂ at 2.2 Å", "on_the_relaxed_bare_face": "each element's outermost atom lies at a depth of 0.0 Å for Gd and 0.0 Å for O", "note": "The lattice lengths are the unstrained crystal's, and the bare levels the strained film's.", "hse06_gap_eV": 5.39, "r2scan_rvv10_gap_without_spin_orbit_coupling_eV": 4.34, "spin_orbit_coupling_included": true, "bare_ionisation_energy_eV": 5.62, "bare_electron_affinity_eV": 0.22}, "fit": "1 cell of Gd₂O₃(110) on 4 of BeSe(110), with [1-11] along [1-1-1], in 75.2 Å² and 180 atoms; the film is strained by −3.8% and −3.8% in the plane and +3.3% along its normal", "values": {"valence_offset_eV": -2.57, "conduction_offset_eV": -0.52, "work_of_separation_J_per_m2": 1.89, "shortest_distance_across_A": 1.53, "interface_dipole_eV": -3.35, "alignment": "staggered (type II), with the lower conduction edge in Gd₂O₃ and the higher valence edge in BeSe"}, "standard_errors": {}, "definitions": {"valence_offset_eV": "The film's valence edge less the substrate's.", "conduction_offset_eV": "The film's conduction edge less the substrate's.", "work_of_separation_J_per_m2": "The energy to part the interface into two relaxed slabs, with the film still strained.", "shortest_distance_across_A": "The shortest distance between an atom of the substrate and one of the film.", "interface_dipole_eV": "How far joining raises the film's levels against the substrate's, from where a common vacuum level puts them."}, "search": ["the learned potential PET-MAD, with D3's dispersion, relaxed 32 placings of 2 pairs of endings, and has a work of separation of 1.98 J/m² for this one", "BeSe ends, before relaxing and in one cell of its face, in BeSe, BeSe at 1.8 Å", "Gd₂O₃ ends, before relaxing and in one cell of its face, in Gd₃O₃, GdO₃ at 0.4 Å, GdO₃ at 1.9 Å, Gd₃O₂ at 2.2 Å", "the potential has no spin, and was given Y in place of Gd"], "other_endings": ["in the same DFT with Gd₂O₃ ending in GdO₃, Gd₃O₂ at 0.4 Å, O at 0.6 Å, Gd₃O₃ at 2.1 Å, which ranks 0.15 J/m² behind: valence offset −2.09 eV, conduction offset −0.04 eV, dipole −2.61 eV and work of separation 1.75 J/m², with a bare ionisation energy of 5.87 eV for Gd₂O₃ and O–Be nearest across (its joined cell's furthest atom, of Be, moved 0.69 Å)"], "bonding": "shortest distance across 1.53 Å (O–Be, the film's atom first); contacts within 1.17 times their covalent radii and 0.7 Å of both atoms' shortest: O–Be 5.3 per nm² at 1.53–1.59 Å, Gd–Se 8.0 per nm² at 2.76–3.56 Å", "structure": {"cell_A": [[7.291, 5.156, 0.0], [-7.291, 5.156, 0.0], [0.0, 0.0, 50.4]], "symbols": "Be Se Be Se Be Se Be Se Be Se Be Se Be Se Be Se Be Se Be Se Be Se Be Se Be Se Be Se Be Se Be Se Be Se Be Se Be Se Be Se Be Se Be Se Be Se Be Se Be Se Be Se Be Se Be Se Be Se Be Se Be Se Be Se Be Se Be Se Be Se Be Se Be Se Be Se Be Se Be Se O Gd O O Gd Gd O O Gd O Gd O O O Gd Gd O O O Gd O Gd O O Gd Gd O O Gd O Gd O O O Gd Gd O O O Gd O Gd O O Gd Gd O O Gd O Gd O O O Gd Gd O O O Gd O Gd O O Gd Gd O O Gd O Gd O O O Gd Gd O O O Gd O Gd O O Gd Gd O O Gd O Gd O O O Gd Gd O O O Gd", "substrate_atoms": 80, "positions_from_the_learned_potential_A": [[-1.82, 7.36, 7.79], [-3.64, 6.36, 7.24], [-3.64, 5.17, 9.12], [5.47, 3.87, 9.18], [-1.82, 7.73, 11.01], [-3.64, 6.44, 10.99], [-3.65, 5.16, 12.81], [5.47, 3.87, 12.81], [-1.82, 7.73, 14.63], [-3.65, 6.44, 14.63], [-3.65, 5.16, 16.45], [5.47, 3.87, 16.45], [-1.82, 7.73, 18.28], [-3.65, 6.44, 18.28], [-3.64, 5.17, 20.14], [5.47, 3.87, 20.06], [-1.85, 7.78, 21.88], [-3.63, 6.41, 22.03], [-3.67, 4.81, 24.07], [5.44, 3.98, 23.62], [1.82, 2.21, 7.79], [0.0, 1.21, 7.24], [0.0, 0.01, 9.12], [1.82, 3.87, 9.18], [1.82, 2.57, 11.01], [0.0, 1.28, 10.99], [0.0, 0.0, 12.81], [1.82, 3.87, 12.81], [1.82, 2.58, 14.63], [0.0, 1.29, 14.63], [0.0, 0.0, 16.45], [1.82, 3.87, 16.45], [1.82, 2.58, 18.28], [0.0, 1.29, 18.28], [-0.0, 0.0, 20.11], [1.82, 3.88, 20.05], [1.85, 2.52, 21.79], [0.03, 1.27, 21.95], [0.04, 10.24, 23.94], [1.85, 3.86, 23.51], [1.82, 7.36, 7.79], [0.0, 6.36, 7.24], [0.0, 5.17, 9.12], [-5.47, 3.87, 9.18], [1.82, 7.73, 11.01], [0.0, 6.44, 10.99], [0.0, 5.16, 12.81], [-5.47, 3.87, 12.81], [1.82, 7.73, 14.63], [0.0, 6.44, 14.63], [0.0, 5.16, 16.45], [-5.47, 3.87, 16.45], [1.82, 7.73, 18.28], [0.0, 6.44, 18.28], [-0.01, 5.17, 20.12], [-5.47, 3.88, 20.06], [1.8, 7.7, 21.81], [-0.04, 6.44, 21.97], [0.06, 5.01, 23.88], [1.79, 8.93, 23.6], [-1.82, 2.21, 7.79], [3.65, 6.36, 7.24], [3.65, 5.17, 9.12], [-1.82, 3.87, 9.18], [-1.82, 2.57, 11.01], [3.65, 6.44, 10.99], [3.65, 5.16, 12.81], [-1.82, 3.87, 12.81], [-1.82, 2.58, 14.63], [3.65, 6.44, 14.63], [3.65, 5.16, 16.45], [-1.82, 3.87, 16.45], [-1.82, 2.58, 18.28], [3.65, 6.44, 18.28], [3.65, 5.16, 20.1], [-1.82, 3.88, 20.07], [-1.81, 2.54, 21.82], [3.63, 6.46, 21.9], [3.56, 5.22, 23.84], [-1.78, 3.76, 23.64], [1.7, 5.9, 43.16], [-3.4, 4.67, 43.01], [-1.77, 6.11, 43.11], [5.28, 5.39, 42.97], [-0.02, 4.64, 42.81], [-0.04, 9.84, 42.75], [1.92, 8.92, 42.95], [1.59, 3.12, 42.6], [3.32, 4.6, 42.6], [-1.87, 3.32, 42.54], [1.6, 7.24, 41.42], [0.16, 0.89, 41.14], [-3.79, 5.57, 41.11], [-0.32, 8.46, 41.14], [-1.86, 6.86, 41.02], [-1.9, 1.72, 41.07], [3.9, 3.28, 40.84], [0.06, 5.6, 40.85], [3.36, 6.04, 40.87], [1.99, 2.08, 40.73], [-1.93, 3.26, 39.41], [0.17, 9.73, 39.31], [1.93, 8.24, 39.33], [1.62, 3.58, 39.13], [3.59, 4.62, 39.07], [-3.69, 4.61, 39.07], [5.57, 5.64, 39.01], [-2.02, 6.14, 38.84], [-0.26, 4.65, 38.82], [-5.48, 5.93, 38.74], [-2.09, 2.03, 37.43], [3.81, 3.18, 37.33], [-0.14, 8.81, 37.3], [3.3, 5.93, 37.27], [1.77, 7.55, 37.16], [1.77, 2.33, 37.17], [0.25, 5.94, 37.06], [-3.6, 3.67, 37.03], [-0.27, 3.19, 37.01], [-1.65, 7.18, 36.9], [-5.57, 5.95, 35.53], [3.81, 4.65, 35.47], [5.57, 6.15, 35.44], [-2.02, 5.65, 35.29], [-0.04, 9.77, 35.21], [-0.04, 4.62, 35.21], [1.93, 3.58, 35.13], [1.63, 8.23, 34.98], [-3.9, 4.58, 34.94], [-1.81, 8.44, 34.89], [1.57, 2.05, 33.52], [0.18, 6.04, 33.41], [3.51, 5.56, 33.39], [-0.34, 3.29, 33.35], [-1.86, 1.68, 33.25], [-1.86, 6.9, 33.25], [-3.38, 3.29, 33.15], [0.05, 0.42, 33.12], [-3.9, 6.05, 33.09], [2.0, 7.19, 32.99], [-1.92, 8.44, 31.62], [0.16, 4.57, 31.55], [1.92, 3.08, 31.52], [1.63, 8.73, 31.38], [-3.69, 4.61, 31.29], [3.6, 4.61, 31.29], [-1.72, 5.66, 31.21], [5.29, 6.15, 31.07], [-0.25, 9.81, 31.03], [1.82, 5.94, 30.97], [-2.07, 7.18, 29.62], [-3.46, 3.19, 29.52], [-0.16, 3.67, 29.51], [-3.99, 5.94, 29.46], [1.77, 2.38, 29.41], [1.79, 7.49, 29.4], [0.26, 0.79, 29.3], [3.68, 3.67, 29.25], [-0.24, 8.35, 29.24], [-1.63, 2.04, 29.14], [1.74, 5.94, 27.74], [-3.43, 4.64, 27.71], [-1.7, 6.05, 27.68], [5.31, 5.67, 27.48], [-0.05, 4.6, 27.43], [-0.01, 9.73, 27.49], [1.99, 8.78, 27.39], [1.43, 2.95, 27.23], [3.42, 4.55, 27.25], [-1.82, 3.23, 27.1], [1.58, 7.21, 25.85], [0.12, 0.72, 25.32], [-3.7, 5.44, 25.46], [-0.31, 8.14, 26.17], [-1.81, 6.88, 25.49], [-1.84, 1.69, 25.59], [3.84, 2.88, 26.11], [0.1, 5.58, 25.31], [3.47, 5.98, 25.21], [2.05, 1.92, 25.44]], "relaxed_positions_A": [[-1.82, 7.36, 7.79], [-3.64, 6.36, 7.24], [-3.64, 5.17, 9.12], [5.47, 3.87, 9.18], [-1.82, 7.73, 11.01], [-3.64, 6.44, 10.99], [-3.65, 5.16, 12.81], [5.47, 3.87, 12.81], [-1.82, 7.73, 14.63], [-3.65, 6.44, 14.63], [-3.65, 5.16, 16.45], [5.47, 3.87, 16.45], [-1.82, 7.73, 18.28], [-3.65, 6.44, 18.28], [-3.64, 5.17, 20.14], [5.47, 3.87, 20.06], [-1.84, 7.78, 21.88], [-3.62, 6.42, 22.05], [-3.66, 4.77, 24.11], [5.43, 3.99, 23.63], [1.82, 2.21, 7.79], [0.0, 1.21, 7.24], [0.0, 0.01, 9.12], [1.82, 3.87, 9.18], [1.82, 2.57, 11.01], [0.0, 1.28, 10.99], [0.0, 0.0, 12.81], [1.82, 3.87, 12.81], [1.82, 2.58, 14.63], [0.0, 1.29, 14.63], [0.0, 0.0, 16.45], [1.82, 3.87, 16.45], [1.82, 2.58, 18.28], [0.0, 1.29, 18.28], [0.0, 0.0, 20.11], [1.82, 3.88, 20.05], [1.85, 2.53, 21.8], [0.03, 1.27, 21.96], [0.02, 10.23, 23.97], [1.86, 3.86, 23.52], [1.82, 7.36, 7.79], [0.0, 6.36, 7.24], [0.0, 5.17, 9.12], [-5.47, 3.87, 9.18], [1.82, 7.73, 11.01], [0.0, 6.44, 10.99], [0.0, 5.16, 12.81], [-5.47, 3.87, 12.81], [1.82, 7.73, 14.63], [0.0, 6.44, 14.63], [0.0, 5.16, 16.45], [-5.47, 3.87, 16.45], [1.82, 7.73, 18.28], [0.0, 6.44, 18.28], [-0.01, 5.16, 20.12], [-5.47, 3.88, 20.07], [1.8, 7.7, 21.82], [-0.03, 6.44, 21.99], [0.09, 5.01, 23.91], [1.79, 8.93, 23.62], [-1.82, 2.21, 7.79], [3.65, 6.36, 7.24], [3.65, 5.17, 9.12], [-1.82, 3.87, 9.18], [-1.82, 2.57, 11.01], [3.65, 6.44, 10.99], [3.65, 5.16, 12.81], [-1.82, 3.87, 12.81], [-1.82, 2.58, 14.63], [3.65, 6.44, 14.63], [3.65, 5.16, 16.45], [-1.82, 3.87, 16.45], [-1.82, 2.58, 18.28], [3.65, 6.44, 18.28], [3.65, 5.15, 20.1], [-1.82, 3.87, 20.07], [-1.8, 2.54, 21.83], [3.64, 6.46, 21.91], [3.56, 5.22, 23.86], [-1.77, 3.79, 23.65], [1.69, 5.92, 43.33], [-3.41, 4.7, 43.18], [-1.79, 6.14, 43.28], [5.27, 5.42, 43.15], [-0.03, 4.67, 42.99], [-0.05, 9.87, 42.93], [1.91, 8.95, 43.12], [1.58, 3.15, 42.78], [3.31, 4.63, 42.77], [-1.88, 3.35, 42.72], [1.59, 7.27, 41.6], [0.15, 0.92, 41.31], [-3.8, 5.6, 41.28], [-0.33, 8.49, 41.31], [-1.87, 6.89, 41.19], [-1.91, 1.75, 41.24], [3.89, 3.31, 41.02], [0.04, 5.63, 41.03], [3.35, 6.06, 41.04], [1.98, 2.11, 40.91], [-1.94, 3.29, 39.58], [0.16, 9.76, 39.48], [1.92, 8.27, 39.51], [1.61, 3.61, 39.31], [3.58, 4.65, 39.24], [-3.7, 4.63, 39.24], [5.56, 5.67, 39.19], [-2.03, 6.17, 39.02], [-0.28, 4.68, 39.0], [-5.49, 5.96, 38.91], [-2.1, 2.06, 37.6], [3.8, 3.21, 37.5], [-0.15, 8.84, 37.48], [3.29, 5.96, 37.44], [1.76, 7.58, 37.34], [1.76, 2.36, 37.34], [0.24, 5.97, 37.24], [-3.61, 3.7, 37.2], [-0.28, 3.22, 37.18], [-1.67, 7.21, 37.07], [-5.58, 5.98, 35.7], [3.8, 4.68, 35.65], [5.56, 6.18, 35.61], [-2.03, 5.68, 35.46], [-0.05, 9.8, 35.38], [-0.06, 4.65, 35.38], [1.91, 3.61, 35.31], [1.62, 8.26, 35.15], [-3.91, 4.61, 35.12], [-1.82, 8.47, 35.06], [1.56, 2.08, 33.69], [0.16, 6.07, 33.58], [3.5, 5.59, 33.56], [-0.35, 3.32, 33.53], [-1.87, 1.71, 33.43], [-1.87, 6.93, 33.42], [-3.4, 3.32, 33.32], [0.04, 0.45, 33.29], [-3.91, 6.08, 33.26], [1.99, 7.22, 33.16], [-1.93, 8.47, 31.79], [0.15, 4.6, 31.73], [1.91, 3.1, 31.69], [1.62, 8.76, 31.55], [-3.7, 4.64, 31.47], [3.59, 4.64, 31.47], [-1.73, 5.69, 31.39], [5.27, 6.18, 31.24], [-0.26, 9.84, 31.21], [1.81, 5.97, 31.14], [-2.07, 7.2, 29.73], [-3.48, 3.24, 29.65], [-0.18, 3.73, 29.62], [-4.0, 5.97, 29.59], [1.75, 2.42, 29.52], [1.78, 7.51, 29.51], [0.24, 0.82, 29.44], [3.69, 3.71, 29.37], [-0.24, 8.4, 29.36], [-1.66, 2.07, 29.24], [1.75, 5.95, 27.83], [-3.45, 4.7, 27.79], [-1.69, 6.1, 27.77], [5.29, 5.71, 27.56], [-0.06, 4.63, 27.49], [-0.01, 9.76, 27.56], [1.98, 8.77, 27.49], [1.41, 2.9, 27.3], [3.43, 4.54, 27.32], [-1.85, 3.25, 27.18], [1.6, 7.23, 25.91], [0.08, 0.69, 25.36], [-3.7, 5.41, 25.5], [-0.34, 8.14, 26.25], [-1.81, 6.87, 25.43], [-1.86, 1.72, 25.62], [3.83, 2.84, 26.17], [0.13, 5.57, 25.35], [3.47, 5.96, 25.25], [2.04, 1.89, 25.45]], "largest_force_eV_per_A": 0.074}, "notes_on_the_results": {"warnings": ["In the slab of Gd₂O₃, the elements' potentials have shifted from the bulk's by amounts that differ by 0.32 eV, and their mean places its edges."]}, "run_times": ["structure search with the learned potential PET-MAD and D3 (180 atoms): 384 s on 16 vCPUs (AMD EPYC).", "r²SCAN+rVV10 potentials and edges of a bulk crystal in our DFT code (2 atoms): 5 s on 16 vCPUs (Intel Xeon).", "HSE06 band edges of a bulk crystal in our DFT code (2 atoms): 9 s on 16 vCPUs (AMD EPYC).", "r²SCAN+rVV10 potentials and edges of a bulk crystal in our DFT code (40 atoms): 15 s on 16 vCPUs (AMD EPYC).", "HSE06 band edges of a bulk crystal in our DFT code (40 atoms): 206 s on 60 vCPUs (AMD EPYC).", "r²SCAN+rVV10 relaxation of a slab in our DFT code, 4 runs (100 to 180 atoms): 286 to 2,026 s each on 16 vCPUs (Intel Xeon).", "r²SCAN+rVV10 single point of a slab in our DFT code, 4 runs (100 to 180 atoms): 245 to 3,562 s each on 16 vCPUs (AMD EPYC, Intel Xeon).", "r²SCAN+rVV10 relaxation of a slab in our DFT code (80 atoms): 83 s on 16 vCPUs (Intel Xeon).", "r²SCAN+rVV10 single point of a slab in our DFT code (80 atoms): 92 s on 16 vCPUs (Intel Xeon)."]}